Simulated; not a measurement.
{"what": "One Ar atom of 50 eV hits bare Si(100), with buckled dimers (p(2×2)), after adding 13.5 F per nm², along the normal, as an ion from a plasma would", "aimed_at": "a point 0.1 Å from the highest atom, which is F", "series": "Other records change one of the energy, the projectile, the angle, the aim and the surface.", "method": "Born–Oppenheimer dynamics on r²SCAN forces from plane-wave PAW DFT in VASP, at a cutoff of 400 eV, with the PAW files Si_GW, H_GW, F_GW_new and Ar_GW, the Γ point, Gaussian smearing of 0.08 eV and no dipole correction. Our script moved the atoms by velocity Verlet, with a varying time step. The slab was relaxed in r²SCAN, to forces of 0.04 eV/Å, and starts at rest, with no thermal or zero-point motion. The Ar arrives as a neutral atom with 50 eV far from the surface, and stands for an ion that has been neutralised on its way in. The atoms at the slab's back are on weak springs, with friction and a mass of at least 16 daltons, so that they take up the shock as a deep solid would. Atoms over 6.1 Å to the side of the first contact have a weaker friction, which takes up what would have spread sideways, unless the projectile has touched them or they're off their sites. Spin-polarised states are tried as atoms come loose. They're also tried every 70 steps while a bond is broken. If a trial's state is lower, and the atom or group that gains the moment is loose, that gets the difference back as motion, having been pulled back by too high a state. Otherwise the difference is lost. Whatever comes clear of the slab is taken out of the cell, and its energy is corrected for the rest of its way by calculating it and the slab apart. The run ends 60 fs after the last atom had 1 eV or was on its way out, or at a limit of time or steps. It goes on for up to 510 fs after the hardest collision while a halogen, or a projectile heavier than He, is driven in and most of the energy is potential, since it may then rebound. If a bond has changed, an atom other than H is over 2 Å from its place, or the slab has gained or lost an atom, it's then relaxed with its back held, which is a sudden quench.", "surface": "The slab was cut from the bulk crystal, with 7 atomic layers and an H-capped back. The lowest 2 layers and their H are held. The p(2×2) buckling stands in for the real face's closely related c(4×2). The modified layer is the lowest of 15,369 structures that a search on learned potentials tried, of which r²SCAN+rVV10 in our DFT code relaxed and ranked the best. It needn't be the form that a plasma leaves. For this impact it was repeated sideways, to 2 times the area. The cell is Si₁₁₂F₃₂H₃₂, over 236 Å², and 10.9 Å thick. Here only 64 atoms count as its back, and the rest are free. Before the impact, as judged by distance, 32 of the cell's 32 F atoms are already bonded to the host (as 4 SiF, 8 SiF₂ and 4 SiF₃).", "known_errors": "This is one trajectory, and no yield or mean. The first collision changes smoothly with the aim and the energy, but what leaves and what damage stays can change wholly with a shift of a few tenths of an Å, as a real surface's vibrations would bring. The surface is undamaged, where one under a plasma is soon disordered. The electrons stay in their ground state, so an ion's neutralisation energy and any heating of the electrons are left out. Along the part of its path that lies no more than 1 Å outside the slab, Lindhard and Scharff's formula puts the projectile's loss to them at 0.6 eV (1% of its energy), which is only a rough guide for so slow an atom. The usual cells' sizes and frictions were tested with the learned potential NEP89 and a ZBL repulsion, on 780 impacts of Ar at 25 to 75 eV on 13 surfaces, against cells of about 800 to 1,500 atoms, which for the amorphous ones were wider but no deeper. The projectile's fate was the same in 97%, and the energy that it kept differed by a mean 0.4% of the impact's. Where either cell lost an atom off its top, both lost as many in about 70%. The counts of broken bonds differed by 28% of their mean. This sort of impact hasn't been checked against measurements.", "depths": "Depths count down from the host's top, which is the highest atom of its own elements in the slab at rest, outside any loose molecule, and are negative above that. Bonds are judged by distance.", "first_atoms_near_the_line_of_flight_in_r²SCAN": [{"atom": "F", "depth_Å": -0.98, "off_the_line_by_Å": 0.1, "bonded_to": "1 Si", "its_shortest_bond_Å": 1.6, "Bader_charge_e": -0.84}, {"atom": "Si", "depth_Å": 0.19, "off_the_line_by_Å": 1.01, "bonded_to": "3 Si and 1 F", "its_shortest_bond_Å": 1.6, "Bader_charge_e": 0.87}, {"atom": "Si", "depth_Å": 2.35, "off_the_line_by_Å": 1.19, "bonded_to": "4 Si", "its_shortest_bond_Å": 2.33}, {"atom": "Si", "depth_Å": 3.59, "off_the_line_by_Å": 0.86, "bonded_to": "4 Si", "its_shortest_bond_Å": 2.33}], "outcome_in_r²SCAN": "The Ar is reflected, and keeps 1.33 eV (2.7% of its energy). Nothing else leaves within 530 fs. The impact reaches the slab's back, so the slab wasn't relaxed.", "the_trajectory_in_r²SCAN": {"fs": 530, "steps": 254, "the_projectile's_greatest_depth_Å": 0.31, "its_closest_approaches_Å": {"F": 1.3, "Si": 2.16}, "falls_to_a_lower_electronic_state": ["0.27 eV at 164 fs"], "what_came_clear": [{"what": "Ar", "through": "the top", "clear_after_fs": 368, "kinetic_energy_far_away_eV": 1.33, "degrees_from_the_normal": 31, "turned_by_degrees": 149, "cost_of_the_rest_of_its_way_when_taken_out_eV": 0.02}], "greatest_kinetic_energy_of_one_of_the_slab's_atoms_eV": {"Si": {"in_the_trajectory": 30.82, "from_a_head-on_collision_of_two_free_atoms": 48.48}, "F": {"in_the_trajectory": 38.18, "from_a_head-on_collision_of_two_free_atoms": 43.68}}, "where_the_energy_is_at_the_end_eV": {"the_motion_of_all_that_left": 1.33, "the_motion_of_all_that_stayed": 3.17, "potential_energy": 10.22, "taken_up_by_friction": 35.56, "lost_in_changes_of_electronic_state": 0.27, "lost_by_the_total's_error": -0.54}, "some_steps": {"columns": ["fs", "the projectile's depth, Å", "its kinetic energy, eV", "its nearest atom, Å", "the slab's kinetic energy, eV", "the potential energy, eV"], "rows": [[0.8, -4.2, 50.01, "F 3.22", 0.0, -0.01], [5.0, -3.55, 49.85, "F 2.57", 0.0, 0.15], [9.2, -2.9, 47.73, "F 1.93", 0.05, 2.2], [13.7, -2.26, 33.71, "F 1.40", 2.67, 13.65], [17.1, -1.89, 17.53, "F 1.31", 13.43, 19.14], [20.8, -1.61, 6.96, "F 1.59", 32.9, 10.17], [34.9, -1.01, 2.98, "Si 2.17", 41.66, 5.45], [54.3, -0.42, 1.4, "Si 2.35", 34.59, 14.1], [111.1, 0.29, 0.64, "F 2.35", 7.33, 23.24], [233.0, -0.7, 0.75, "F 2.61", 4.91, 16.64], [314.0, -2.32, 1.34, "F 3.40", 5.29, 13.51], [362.0, -3.37, 1.35, "F 4.09", 4.36, 13.18], [404.0, null, null, null, 4.11, 12.59], [530.0, null, null, null, 3.17, 10.22]]}}, "the_hardest_collision": {"about": "The step with the greatest force on the projectile, before anything had left. Its potential energy counts from the slab at rest and the projectile far away, and is a single point in each method on r²SCAN's structures. ", "fs": 17.1, "depth_Å": -1.89, "nearest_atom": "F", "distance_Å": 1.31, "r²SCAN_force_eV_per_Å": 46.8, "the_projectile's_kinetic_energy_eV": 17.53, "potential_energy_eV": {"r²SCAN": 19.14, "r²SCAN+rVV10": 19.01, "PBEsol": 18.28, "RPBE": 19.4}, "the_methods'_spread": "1.12 eV, which is 2% of the impact's energy"}, "tests": [{"test": "The whole impact again in r²SCAN, with time steps half as long", "outcome": "The Ar is reflected, and keeps 1.34 eV (2.7% of its energy). Nothing else leaves within 528 fs. The impact reaches the slab's back, so the slab wasn't relaxed.", "the_projectile's_greatest_depth_Å": 0.31, "the_fastest_recoil_eV": 38.19}], "starting_structure": {"about": "36 atoms at and beneath the first contact, relaxed in r²SCAN. All places are in Cartesian Å, with x and y from the aim, and z from the host's top. The line of flight crosses x = y = 0 at z = 0.95.", "cell": [[10.872, 10.872, 0.0], [-10.872, 10.872, 0.0], [0.0, 0.0, 24.9]], "r²SCAN_gap_on_these_k-points_eV": 1.62, "atoms": ["F -0.09 -0.03 0.98", "F -3.01 -2.31 0.95", "F 2.88 2.87 0.78", "F 3.15 -0.63 0.70", "F 0.73 4.20 0.59", "F 0.62 -3.53 0.53", "F -4.97 2.04 0.50", "F -1.89 4.01 0.39", "F 3.74 -3.18 0.37", "F -5.09 -1.05 0.35", "F 5.78 -1.05 0.35", "Si 1.49 2.94 0.00", "Si 0.55 0.85 -0.19", "Si -3.69 -1.52 -0.23", "F -2.87 -0.18 -0.53", "Si 2.64 -0.28 -0.78", "F -0.92 -2.01 -0.81", "Si -2.44 4.84 -0.85", "Si 0.21 -3.15 -0.96", "F 4.55 3.63 -1.01", "Si -5.32 2.36 -1.02", "Si 4.38 0.67 -2.12", "Si -0.91 -4.82 -2.14", "Si 1.87 -2.02 -2.16", "Si -3.61 3.38 -2.23", "Si -4.09 -2.52 -2.29", "Si -0.28 1.16 -2.35", "Si 1.41 2.91 -2.37", "Si -2.17 2.04 -3.48", "Si -2.28 -3.44 -3.51", "Si 3.27 -3.35 -3.51", "Si 0.45 4.71 -3.52", "Si 0.55 -0.66 -3.59", "Si 3.17 2.01 -3.61", "Si -0.92 -2.01 -4.83", "Si 1.87 0.65 -5.00"]}, "run_times": ["r²SCAN relaxation in VASP (176 atoms): 3,871 s on 32 vCPUs (AMD EPYC).", "single points of a free atom or molecule in VASP, in several spin states (r²SCAN) (1 atoms): 32 s on 16 vCPUs (AMD EPYC).", "a leg of a r²SCAN trajectory in VASP, 18 runs (177 atoms): 4,971 to 7,893 s each on 32 vCPUs (AMD EPYC, Intel Xeon).", "single points in VASP (r²SCAN, r²SCAN+rVV10, PBEsol, RPBE), 2 runs (176 to 177 atoms): 600 to 794 s each on 32 vCPUs (AMD EPYC, Intel Xeon).", "single points of a free atom or molecule in VASP, in several spin states (r²SCAN, r²SCAN+rVV10, PBEsol, RPBE) (1 atoms): 54 s on 16 vCPUs (AMD EPYC).", "r²SCAN single point in VASP, with Bader's charges by critic2 (176 atoms): 1,008 s on 32 vCPUs (AMD EPYC)."]}